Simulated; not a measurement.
{"material": "P2₁/c La₂Si₂O₇(011) on P6₃/mmc WS₂(0001)", "family": "junctions of semiconductors and insulators", "design": {"substrate": "WS2", "film": "La2Si2O7", "fit": 1}, "method": "One abrupt interface between two stoichiometric slabs in vacuum, at 0 K, with the film strained to the substrate. Indices are on the axes of each space group's standard setting. Each crystal was relaxed beforehand in r²SCAN+rVV10 in VASP. The learned potential PET-MAD ranked its faces and endings, and with D3 chose the arrangement, and but for magnetic metals and some other magnets set the film's thinning and inner displacements and each slab's far face, which DFT holds as they are. r²SCAN+rVV10 in our DFT code (PAW, 480 eV, dipole correction) relaxed up to 6 Å on each side of the interface, and the same atoms of each slab alone, for up to three pairs of endings. The values are those of the pair with the highest work of separation less the cost of its two cuts, which is the potential's less what the bare slabs gain in DFT. Band edges are those of the unstrained bulk crystals in HSE06, plus any spin–orbit shift from r²SCAN in VASP, lined up by the atoms' potentials in each slab's middle, and followed to the interface along any field there.", "check_against_measurements": {"summary": "The valence offsets were compared with published measurements on 103 pairs, whatever face was measured, and the conduction offsets on 40, many of them derived from measured gaps. They were 0.91 and 0.93 eV off (root mean square). Half of the valence offsets were within 0.38 eV, but 19 missed by over 1 eV, and the worst by 3.9 eV. Sorted afterwards, those with a face that is said to be made neutral by a partly filled plane, or with a warning of a field, did no better than predicting no change, and those with a gap of over 6 eV were about 1.2 eV off. The work and the dipole are unchecked. About a fifth of the library was added after this comparison: most of its magnets, ordered alloys and semimetals, every crystal of over 24 atoms, and those with Pr, Nd or a noble gas.", "properties": {"valence offset": {"bar": "missed, with a mean error in a change of 0.92 eV, against a bar of 0.35 and 1.76 for predicting no change", "least_change_taken_as_resolved": "0.95 eV"}, "conduction offset": {"bar": "missed, with a mean error in a change of 0.70 eV, against a bar of 0.35 and 1.42 for predicting no change", "least_change_taken_as_resolved": "0.95 eV"}}}, "warnings": ["Only those faces of La₂Si₂O₇ that have small cells were tried, so it may have one of lower energy.", "Nothing tests how far the two crystals would react in time, or whether this interface could be grown. Other faces, endings or oxygen contents can give very different values."], "caution": "Some of these results are doubtful; see the notes after them.", "substrate": {"formula": "WS2", "space_group": "P6_3/mmc", "lattice_lengths_A": [3.167, 3.167, 12.419], "face": "(0001)", "cells_in_the_ending": 1, "outer_planes_before_relaxing": "S, W at 1.6 Å", "on_the_relaxed_bare_face": "each element's outermost atom lies at a depth of 0.0 Å for S and 1.6 Å for W", "hse06_gap_eV": 1.5, "r2scan_rvv10_gap_without_spin_orbit_coupling_eV": 1.11, "spin_orbit_coupling_included": true, "bare_ionisation_energy_eV": 5.45, "bare_electron_affinity_eV": 3.95}, "film": {"formula": "La2Si2O7", "space_group": "P2_1/c", "lattice_lengths_A": [5.424, 8.746, 14.177], "face": "(011)", "cells_in_the_ending": 1, "outer_planes_before_relaxing": "La, La at 0.4 Å, O₂ at 0.9 Å, O₃ at 1.4 Å (the cut goes through a plane of La₂O, and leaves it partly filled, with La)", "on_the_relaxed_bare_face": "each element's outermost atom lies at a depth of 0.0 Å for La, 0.1 Å for O and 1.2 Å for Si", "note": "The lattice lengths are the unstrained crystal's, and the bare levels the strained film's.", "hse06_gap_eV": 6.95, "r2scan_rvv10_gap_without_spin_orbit_coupling_eV": 5.57, "spin_orbit_coupling_included": true, "bare_ionisation_energy_eV": 5.31, "bare_electron_affinity_eV": -1.64}, "fit": "1 cell of La₂Si₂O₇(011) on 10 of WS₂(0001), with [100] along [1-100], in 86.9 Å² and 252 atoms; the film is strained by +1.2% and +0.2% in the plane and −0.6% along its normal", "values": {"valence_offset_eV": -0.32, "conduction_offset_eV": 5.12, "work_of_separation_J_per_m2": 0.34, "shortest_distance_across_A": 3.11, "interface_dipole_eV": -0.46, "alignment": "straddling (type I), with the lower conduction edge in WS₂ and the higher valence edge in WS₂"}, "standard_errors": {}, "definitions": {"valence_offset_eV": "The film's valence edge less the substrate's.", "conduction_offset_eV": "The film's conduction edge less the substrate's.", "work_of_separation_J_per_m2": "The energy to part the interface into two relaxed slabs, with the film still strained.", "shortest_distance_across_A": "The shortest distance between an atom of the substrate and one of the film.", "interface_dipole_eV": "How far joining raises the film's levels against the substrate's, from where a common vacuum level puts them."}, "search": ["the learned potential PET-MAD, with D3's dispersion, relaxed 32 placings, and has a work of separation of 0.65 J/m² for this one", "WS₂ ends, before relaxing and in one cell of its face, in S, W at 1.6 Å", "La₂Si₂O₇ ends, before relaxing and in one cell of its face, in La, La at 0.4 Å, O₂ at 0.9 Å, O₃ at 1.4 Å (the cut goes through a plane of La₂O, and leaves it partly filled, with La)"], "other_endings": [], "bonding": "shortest distance across 3.11 Å (O–S, the film's atom first); contacts within 1.17 times their covalent radii and 0.7 Å of both atoms' shortest: La–S 6.9 per nm² at 3.22–3.38 Å", "structure": {"cell_A": [[0.0, 5.486, 0.0], [-15.837, 0.0, 0.0], [0.0, 0.0, 60.48]], "symbols": "S W S S W S S W S S W S S W S S W S S W S S W S S W S S W S S W S S W S S W S S W S S W S S W S S W S S W S S W S S W S S W S S W S S W S S W S S W S S W S S W S S W S S W S S W S S W S S W S S W S S W S S W S S W S S W S S W S S W S S W S La La O O O O O La O Si O O Si O Si Si O O O La O O O O La O O O Si Si O Si O O Si O La O O O O O La La La La O O O O O La O Si O O Si O Si Si O O O La O O O O La O O O Si Si O Si O O Si O La O O O O O La La La La O O O O O La O Si O O Si O Si Si O O O La O O O O La O O O Si Si O Si O O Si O La O O O O O La La", "substrate_atoms": 120, "positions_from_the_learned_potential_A": [[-11.08, 0.91, 7.66], [-12.67, 1.83, 9.22], [-11.09, 0.91, 10.78], [-12.67, 1.83, 13.83], [-11.09, 0.91, 15.4], [-12.67, 1.83, 16.96], [-11.09, 0.91, 20.04], [-12.67, 1.83, 21.61], [-11.09, 0.91, 23.17], [-14.2, 2.72, 26.14], [-12.61, 1.8, 27.71], [-14.19, 2.72, 29.25], [-12.67, 3.66, 7.66], [-14.25, 4.57, 9.22], [-12.67, 3.66, 10.78], [-14.25, 4.57, 13.83], [-12.67, 3.66, 15.4], [-14.25, 4.57, 16.96], [-12.67, 3.66, 20.04], [-14.25, 4.57, 21.61], [-12.67, 3.66, 23.17], [-15.8, 5.46, 26.15], [-14.19, 4.56, 27.7], [-15.77, 5.46, 29.25], [-7.92, 0.91, 7.66], [-9.5, 1.83, 9.22], [-7.92, 0.91, 10.78], [-9.5, 1.83, 13.83], [-7.92, 0.91, 15.4], [-9.5, 1.83, 16.96], [-7.92, 0.91, 20.04], [-9.5, 1.83, 21.61], [-7.92, 0.91, 23.17], [-11.02, 2.73, 26.16], [-9.45, 1.81, 27.73], [-11.05, 2.73, 29.28], [-9.5, 3.66, 7.66], [-11.09, 4.57, 9.22], [-9.5, 3.66, 10.78], [-11.09, 4.57, 13.83], [-9.5, 3.66, 15.4], [-11.09, 4.57, 16.96], [-9.5, 3.66, 20.04], [-11.09, 4.57, 21.61], [-9.5, 3.66, 23.17], [-12.6, 5.47, 26.14], [-11.04, 4.56, 27.73], [-12.63, 5.47, 29.29], [-4.75, 0.91, 7.66], [-6.34, 1.83, 9.22], [-4.75, 0.91, 10.78], [-6.33, 1.83, 13.83], [-4.75, 0.91, 15.4], [-6.33, 1.83, 16.96], [-4.75, 0.91, 20.04], [-6.33, 1.83, 21.61], [-4.75, 0.91, 23.17], [-7.85, 2.73, 26.2], [-6.28, 1.8, 27.77], [-7.87, 2.73, 29.31], [-6.33, 3.66, 7.66], [-7.92, 4.57, 9.22], [-6.33, 3.66, 10.78], [-7.92, 4.57, 13.83], [-6.33, 3.66, 15.4], [-7.92, 4.57, 16.96], [-6.33, 3.66, 20.04], [-7.92, 4.57, 21.61], [-6.33, 3.66, 23.17], [-9.44, 5.47, 26.18], [-7.86, 4.56, 27.76], [-9.46, 5.48, 29.3], [-1.58, 0.91, 7.66], [-3.17, 1.83, 9.22], [-1.58, 0.91, 10.78], [-3.17, 1.83, 13.83], [-1.58, 0.91, 15.4], [-3.17, 1.83, 16.96], [-1.58, 0.91, 20.04], [-3.17, 1.83, 21.61], [-1.58, 0.91, 23.17], [-4.71, 2.72, 26.21], [-3.12, 1.8, 27.76], [-4.69, 2.71, 29.34], [-3.17, 3.66, 7.66], [-4.75, 4.57, 9.22], [-3.17, 3.66, 10.78], [-4.75, 4.57, 13.83], [-3.17, 3.66, 15.4], [-4.75, 4.57, 16.96], [-3.17, 3.66, 20.04], [-4.75, 4.57, 21.61], [-3.17, 3.66, 23.17], [-6.28, 5.47, 26.21], [-4.7, 4.55, 27.78], [-6.29, 5.46, 29.34], [-14.25, 0.91, 7.66], [-0.0, 1.83, 9.22], [-14.25, 0.91, 10.78], [-0.0, 1.83, 13.83], [-14.25, 0.91, 15.4], [-0.0, 1.83, 16.96], [-14.25, 0.91, 20.04], [-0.0, 1.83, 21.61], [-14.25, 0.91, 23.17], [-1.55, 2.72, 26.17], [-15.79, 1.81, 27.7], [-1.51, 2.72, 29.29], [-15.84, 3.66, 7.66], [-1.58, 4.57, 9.22], [-15.84, 3.66, 10.78], [-1.58, 4.57, 13.83], [-0.0, 3.66, 15.4], [-1.58, 4.57, 16.96], [-0.0, 3.66, 20.04], [-1.58, 4.57, 21.61], [-0.0, 3.66, 23.17], [-3.13, 5.46, 26.2], [-1.54, 4.55, 27.73], [-3.11, 5.46, 29.32], [-7.49, 4.16, 52.82], [-13.57, 3.96, 52.63], [-5.85, 0.24, 52.64], [-5.6, 2.91, 52.27], [-13.91, 1.66, 52.41], [-15.58, 4.35, 52.06], [-8.68, 2.41, 52.18], [-3.65, 4.39, 51.66], [-12.13, 5.43, 51.45], [-5.65, 1.45, 51.55], [-8.82, 5.34, 51.37], [-11.88, 2.72, 51.38], [-12.82, 1.4, 51.25], [-1.78, 2.99, 50.99], [-8.5, 1.4, 50.92], [-0.75, 4.23, 50.81], [-4.28, 1.07, 50.8], [-1.75, 0.02, 50.68], [-6.91, 1.45, 50.5], [-10.56, 4.13, 50.03], [-13.41, 1.44, 49.71], [-9.38, 1.9, 49.68], [-4.01, 3.73, 49.6], [-15.65, 4.1, 49.47], [-2.66, 1.56, 49.09], [-6.3, 4.34, 48.53], [-11.48, 0.13, 48.35], [-8.96, 4.62, 48.29], [-12.55, 1.37, 48.33], [-4.72, 4.14, 48.21], [-11.68, 2.74, 48.07], [-0.25, 4.15, 47.92], [-1.28, 2.92, 47.57], [-4.1, 0.01, 47.56], [-7.57, 4.36, 47.54], [-1.06, 0.02, 47.49], [-9.5, 1.47, 47.37], [-4.39, 2.9, 47.21], [-13.44, 1.04, 47.03], [-14.81, 3.86, 46.97], [-7.65, 3.01, 46.64], [-7.5, 0.11, 46.44], [-12.53, 4.27, 46.25], [-15.47, 1.55, 46.1], [-2.66, 4.21, 45.81], [-5.6, 1.49, 45.65], [-10.63, 0.17, 45.46], [-10.48, 2.76, 45.26], [-3.32, 1.9, 44.93], [-4.69, 4.73, 44.87], [-13.75, 2.86, 44.69], [-8.63, 4.3, 44.54], [-1.23, 0.25, 44.42], [-10.56, 1.4, 44.35], [-14.04, 0.27, 44.34], [-1.01, 2.84, 44.33], [-2.04, 1.61, 43.99], [-6.45, 3.01, 43.87], [-13.43, 1.63, 43.67], [-5.59, 4.37, 43.59], [-9.2, 1.08, 43.54], [-6.64, 0.13, 43.47], [-11.85, 1.43, 43.37], [-15.38, 4.24, 42.89], [-2.46, 1.6, 42.42], [-14.22, 2.06, 42.34], [-8.77, 3.74, 42.33], [-4.69, 4.19, 42.25], [-7.62, 1.55, 41.77], [-11.15, 4.36, 41.3], [-0.52, 0.18, 41.2], [-13.79, 4.71, 41.12], [-1.56, 1.43, 41.08], [-9.56, 4.17, 40.99], [-0.7, 2.79, 40.8], [-5.11, 4.18, 40.68], [-6.15, 2.95, 40.33], [-8.96, 0.04, 40.32], [-12.43, 4.39, 40.31], [-5.92, 0.05, 40.25], [-14.36, 1.5, 40.13], [-9.25, 2.93, 39.98], [-2.46, 1.06, 39.8], [-3.84, 3.89, 39.74], [-12.51, 3.03, 39.41], [-12.36, 0.14, 39.21], [-1.56, 4.3, 39.01], [-4.5, 1.58, 38.86], [-7.52, 4.24, 38.57], [-10.46, 1.52, 38.42], [-15.49, 0.2, 38.23], [-15.34, 2.79, 38.02], [-8.18, 1.93, 37.69], [-9.55, 4.76, 37.63], [-2.77, 2.89, 37.46], [-13.49, 4.32, 37.3], [-6.1, 0.28, 37.18], [-15.42, 1.43, 37.13], [-3.09, 0.3, 37.15], [-5.87, 2.87, 37.18], [-6.9, 1.65, 36.75], [-11.29, 3.05, 36.64], [-2.46, 1.63, 36.46], [-10.45, 4.42, 36.34], [-14.02, 1.18, 36.4], [-11.51, 0.18, 36.35], [-0.87, 1.43, 36.17], [-4.52, 4.21, 35.53], [-7.28, 1.73, 35.2], [-3.19, 2.04, 35.09], [-13.56, 3.9, 35.06], [-9.58, 4.35, 34.98], [-12.44, 1.66, 34.6], [-0.19, 4.34, 34.26], [-5.4, 0.28, 33.97], [-2.83, 4.76, 34.05], [-6.39, 1.57, 33.82], [-14.44, 4.37, 33.79], [-5.34, 2.81, 33.66], [-10.17, 4.39, 33.43], [-11.11, 3.06, 33.34], [-14.11, 0.4, 33.3], [-1.48, 4.34, 33.26], [-10.88, 0.35, 33.24], [-3.47, 1.37, 32.97], [-14.24, 3.29, 32.62], [-7.39, 1.43, 32.58], [-9.08, 4.13, 32.28], [-1.57, 2.87, 32.56], [-1.35, 0.06, 32.16], [-9.43, 1.81, 32.01], [-15.51, 1.62, 31.88]], "relaxed_positions_A": [[-11.08, 0.91, 7.66], [-12.67, 1.83, 9.22], [-11.09, 0.91, 10.78], [-12.67, 1.83, 13.83], [-11.09, 0.91, 15.4], [-12.67, 1.83, 16.96], [-11.09, 0.91, 20.04], [-12.67, 1.83, 21.61], [-11.09, 0.91, 23.17], [-14.18, 2.7, 26.28], [-12.6, 1.78, 27.85], [-14.18, 2.71, 29.38], [-12.67, 3.66, 7.66], [-14.25, 4.57, 9.22], [-12.67, 3.66, 10.78], [-14.25, 4.57, 13.83], [-12.67, 3.66, 15.4], [-14.25, 4.57, 16.96], [-12.67, 3.66, 20.04], [-14.25, 4.57, 21.61], [-12.67, 3.66, 23.17], [-15.78, 5.44, 26.28], [-14.18, 4.54, 27.84], [-15.75, 5.44, 29.4], [-7.92, 0.91, 7.66], [-9.5, 1.83, 9.22], [-7.92, 0.91, 10.78], [-9.5, 1.83, 13.83], [-7.92, 0.91, 15.4], [-9.5, 1.83, 16.96], [-7.92, 0.91, 20.04], [-9.5, 1.83, 21.61], [-7.92, 0.91, 23.17], [-11.0, 2.71, 26.31], [-9.43, 1.8, 27.89], [-11.04, 2.71, 29.43], [-9.5, 3.66, 7.66], [-11.09, 4.57, 9.22], [-9.5, 3.66, 10.78], [-11.09, 4.57, 13.83], [-9.5, 3.66, 15.4], [-11.09, 4.57, 16.96], [-9.5, 3.66, 20.04], [-11.09, 4.57, 21.61], [-9.5, 3.66, 23.17], [-12.58, 5.45, 26.29], [-11.02, 4.55, 27.88], [-12.62, 5.46, 29.43], [-4.75, 0.91, 7.66], [-6.34, 1.83, 9.22], [-4.75, 0.91, 10.78], [-6.33, 1.83, 13.83], [-4.75, 0.91, 15.4], [-6.33, 1.83, 16.96], [-4.75, 0.91, 20.04], [-6.33, 1.83, 21.61], [-4.75, 0.91, 23.17], [-7.84, 2.71, 26.35], [-6.27, 1.79, 27.92], [-7.85, 2.71, 29.47], [-6.33, 3.66, 7.66], [-7.92, 4.57, 9.22], [-6.33, 3.66, 10.78], [-7.92, 4.57, 13.83], [-6.33, 3.66, 15.4], [-7.92, 4.57, 16.96], [-6.33, 3.66, 20.04], [-7.92, 4.57, 21.61], [-6.33, 3.66, 23.17], [-9.42, 5.45, 26.33], [-7.85, 4.54, 27.92], [-9.45, 5.45, 29.45], [-1.58, 0.91, 7.66], [-3.17, 1.83, 9.22], [-1.58, 0.91, 10.78], [-3.17, 1.83, 13.83], [-1.58, 0.91, 15.4], [-3.17, 1.83, 16.96], [-1.58, 0.91, 20.04], [-3.17, 1.83, 21.61], [-1.58, 0.91, 23.17], [-4.7, 2.71, 26.35], [-3.1, 1.79, 27.89], [-4.67, 2.7, 29.48], [-3.17, 3.66, 7.66], [-4.75, 4.57, 9.22], [-3.17, 3.66, 10.78], [-4.75, 4.57, 13.83], [-3.17, 3.66, 15.4], [-4.75, 4.57, 16.96], [-3.17, 3.66, 20.04], [-4.75, 4.57, 21.61], [-3.17, 3.66, 23.17], [-6.27, 5.45, 26.35], [-4.69, 4.54, 27.91], [-6.27, 5.45, 29.5], [-14.25, 0.91, 7.66], [-0.0, 1.83, 9.22], [-14.25, 0.91, 10.78], [0.0, 1.83, 13.83], [-14.25, 0.91, 15.4], [0.0, 1.83, 16.96], [-14.25, 0.91, 20.04], [0.0, 1.83, 21.61], [-14.25, 0.91, 23.17], [-1.54, 2.71, 26.3], [-15.77, 1.79, 27.83], [-1.5, 2.71, 29.42], [-15.84, 3.66, 7.66], [-1.58, 4.57, 9.22], [-15.84, 3.66, 10.78], [-1.58, 4.57, 13.83], [0.0, 3.66, 15.4], [-1.58, 4.57, 16.96], [0.0, 3.66, 20.04], [-1.58, 4.57, 21.61], [0.0, 3.66, 23.17], [-3.12, 5.45, 26.33], [-1.52, 4.54, 27.87], [-3.09, 5.44, 29.46], [-7.52, 4.16, 52.9], [-13.59, 3.95, 52.71], [-5.87, 0.24, 52.72], [-5.62, 2.91, 52.35], [-13.93, 1.66, 52.49], [-15.6, 4.35, 52.14], [-8.7, 2.41, 52.26], [-3.67, 4.38, 51.74], [-12.15, 5.43, 51.53], [-5.67, 1.45, 51.63], [-8.84, 5.34, 51.45], [-11.9, 2.72, 51.46], [-12.84, 1.39, 51.33], [-1.8, 2.99, 51.07], [-8.52, 1.4, 51.0], [-0.77, 4.22, 50.89], [-4.3, 1.06, 50.88], [-1.77, 0.02, 50.76], [-6.93, 1.44, 50.58], [-10.58, 4.13, 50.11], [-13.43, 1.44, 49.79], [-9.4, 1.89, 49.76], [-4.03, 3.73, 49.68], [-15.67, 4.1, 49.55], [-2.68, 1.55, 49.17], [-6.32, 4.34, 48.61], [-11.5, 0.13, 48.43], [-8.98, 4.61, 48.37], [-12.57, 1.37, 48.41], [-4.74, 4.14, 48.29], [-11.7, 2.74, 48.15], [-0.27, 4.15, 48.0], [-1.3, 2.92, 47.65], [-4.12, 0.0, 47.64], [-7.59, 4.36, 47.62], [-1.08, 0.02, 47.57], [-9.52, 1.47, 47.45], [-4.41, 2.9, 47.29], [-13.46, 1.03, 47.11], [-14.83, 3.86, 47.05], [-7.67, 3.0, 46.72], [-7.52, 0.1, 46.52], [-12.55, 4.26, 46.33], [-15.49, 1.54, 46.18], [-2.68, 4.21, 45.89], [-5.62, 1.49, 45.73], [-10.65, 0.17, 45.54], [-10.5, 2.76, 45.34], [-3.34, 1.9, 45.01], [-4.71, 4.73, 44.95], [-13.77, 2.86, 44.77], [-8.65, 4.29, 44.61], [-1.25, 0.25, 44.49], [-10.58, 1.4, 44.43], [-14.06, 0.27, 44.42], [-1.03, 2.84, 44.41], [-2.06, 1.6, 44.07], [-6.47, 3.0, 43.95], [-13.45, 1.62, 43.75], [-5.62, 4.36, 43.67], [-9.22, 1.08, 43.62], [-6.66, 0.12, 43.55], [-11.87, 1.43, 43.45], [-15.4, 4.24, 42.97], [-2.48, 1.6, 42.5], [-14.24, 2.06, 42.42], [-8.79, 3.73, 42.41], [-4.71, 4.18, 42.33], [-7.64, 1.55, 41.85], [-11.17, 4.35, 41.38], [-0.54, 0.18, 41.27], [-13.81, 4.71, 41.2], [-1.58, 1.42, 41.16], [-9.58, 4.16, 41.07], [-0.73, 2.78, 40.88], [-5.13, 4.18, 40.76], [-6.17, 2.95, 40.41], [-8.98, 0.03, 40.4], [-12.45, 4.39, 40.39], [-5.94, 0.05, 40.33], [-14.38, 1.5, 40.21], [-9.27, 2.93, 40.06], [-2.48, 1.06, 39.88], [-3.86, 3.89, 39.82], [-12.53, 3.03, 39.48], [-12.38, 0.13, 39.28], [-1.58, 4.29, 39.09], [-4.52, 1.57, 38.94], [-7.54, 4.23, 38.65], [-10.48, 1.52, 38.5], [-15.51, 0.2, 38.31], [-15.36, 2.78, 38.1], [-8.2, 1.93, 37.77], [-9.57, 4.76, 37.71], [-2.79, 2.89, 37.54], [-13.51, 4.32, 37.38], [-6.12, 0.28, 37.26], [-15.44, 1.43, 37.22], [-3.11, 0.31, 37.17], [-5.89, 2.86, 37.21], [-6.93, 1.64, 36.83], [-11.31, 3.04, 36.67], [-2.46, 1.65, 36.53], [-10.46, 4.42, 36.41], [-14.04, 1.17, 36.48], [-11.53, 0.16, 36.41], [-0.87, 1.44, 36.22], [-4.51, 4.24, 35.7], [-7.37, 1.7, 35.27], [-3.15, 2.12, 35.15], [-13.63, 3.89, 35.06], [-9.59, 4.37, 35.03], [-12.42, 1.66, 34.77], [-0.24, 4.36, 34.2], [-5.43, 0.29, 34.1], [-2.87, 4.8, 34.06], [-6.42, 1.56, 33.93], [-14.47, 4.43, 33.81], [-5.39, 2.81, 33.75], [-10.21, 4.39, 33.5], [-11.12, 3.05, 33.38], [-14.15, 0.5, 33.43], [-1.56, 4.39, 33.24], [-10.94, 0.33, 33.3], [-3.55, 1.41, 33.1], [-14.27, 3.48, 32.51], [-7.37, 1.42, 32.64], [-9.11, 4.16, 32.33], [-1.68, 2.94, 32.51], [-1.42, 0.1, 32.12], [-9.44, 1.78, 32.2], [-15.56, 1.69, 32.11]], "largest_force_eV_per_A": 0.047}, "notes_on_the_results": {"warnings": ["Alone, the slab of La₂Si₂O₇ has states deep in its gap, as a face that isn't fully reconstructed does. Its bare levels, the dipole and the work may therefore be far from a real surface's, and so may the line-up where the crystals hardly bond.", "The joined cell has rearranged, moving an atom of S in WS₂ by 1.8 Å, and another search could end elsewhere.", "Alone, the slab of WS₂ has rearranged, moving an atom of S by 1.8 Å, much as in the joined cell. Its bare levels are that slab's, and the work is measured against it."]}, "run_times": ["structure search with the learned potential PET-MAD and D3 (252 atoms): 741 s on 16 vCPUs (AMD EPYC).", "r²SCAN+rVV10 potentials and edges of a bulk crystal in our DFT code, 2 runs (6 to 44 atoms): 7 to 11 s each on 16 vCPUs (AMD EPYC).", "HSE06 band edges of a bulk crystal in our DFT code (6 atoms): 10 s on 16 vCPUs (AMD EPYC).", "HSE06 band edges of a bulk crystal in our DFT code (44 atoms): 19 s on 60 vCPUs (AMD EPYC).", "r²SCAN+rVV10 relaxation of a slab in our DFT code, 3 runs (120 to 252 atoms): 169 to 2,253 s each on 16 vCPUs (Intel Xeon).", "r²SCAN+rVV10 single point of a slab in our DFT code, 3 runs (120 to 252 atoms): 79 to 397 s each on 16 vCPUs (Intel Xeon)."]}